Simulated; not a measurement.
{"series": "Adsorption of AlMe3 on monoclinic HfO₂(-111)", "what_changes": "how the surface is ended", "about": "These values are gathered from the members' own records, and the series may have further members that aren't given here. A pair of members is compared in the methods that have both. The methods disagree on it if two put it in opposite orders, each by more than any stated margin, and it's otherwise too close to tell if one is within that margin. Signs are counted likewise. A percentage is null where the mean size is within the margin. Agreement between methods doesn't show that they're right.", "quantities": [{"quantity": "adsorption energy, in eV", "methods_and_checks": ["Plane-wave PAW DFT, with one adsorbate in a periodic slab's cell. A learned potential proposed the poses, r²SCAN+rVV10 relaxed the best, and the other functionals took its lowest structure, which they relaxed again on metals and left as it was elsewhere, so another form may be lower in them. Each value is for the lowest structure found in which the adsorbate stays whole, counted from the clean slab and the free adsorbate, and is negative for binding. A member that reacted in every start, or in effect in its lowest structure, is missing. Reactions weren't searched for and no barrier was calculated, so a member with no remark on a lower product may be only metastable too. Members can also differ in their cell, as each one's coverage shows, and unlike surfaces in their slab's thickness and in how fully they're ended."], "members": [{"member": "bare monoclinic HfO₂(-111)", "note": "0.8 per nm²; Al bonded to the surface's O at 1.79 Å; counted from the monomer, though its vapour can be largely dimers; its class is unchecked against measurements", "r²SCAN+rVV10": -2.38, "rev-vdW-DF2": -1.98, "RPBE-D3": -1.87, "HSE06-D3": -2.49, "ωB97M-V": -2.42}, {"member": "chlorinated monoclinic HfO₂(-111), with 2.3 terminal Cl and 6.9 bridging Cl per nm²", "note": "0.8 per nm²; Al bonded to the surface's Cl at 2.59 Å; counted from the monomer, though its vapour can be largely dimers; its class is unchecked against measurements", "r²SCAN+rVV10": -0.6, "rev-vdW-DF2": -0.53, "RPBE-D3": -0.54, "HSE06-D3": -0.74, "ωB97M-V": -0.65}, {"member": "fluorinated monoclinic HfO₂(-111), with 18.3 F per nm²", "note": "0.8 per nm²; C bonded to the surface's Hf at 2.31 Å, with 1 Al–C bond much stretched, with 3 Hf–F bonds of the slab opened; counted from a metastable form of the clean slab; counted from the monomer, though its vapour can be largely dimers; the search also met a lower product of a reaction, at -1.73 eV in r²SCAN+rVV10; its class is unchecked against measurements; its own record has a doubt", "r²SCAN+rVV10": -0.94, "rev-vdW-DF2": -0.63, "RPBE-D3": -0.4, "HSE06-D3": -1.03, "ωB97M-V": -0.98}, {"member": "hydroxylated monoclinic HfO₂(-111), with 2.3 terminal OH and 2.3 bridging OH per nm²", "note": "0.8 per nm²; C bonded to the surface's Hf at 2.42 Å; counted from the monomer, though its vapour can be largely dimers; its class is unchecked against measurements", "r²SCAN+rVV10": -2.17, "rev-vdW-DF2": -1.65, "RPBE-D3": -1.48, "HSE06-D3": -2.23, "ωB97M-V": -2.16}, {"member": "hydroxylated monoclinic HfO₂(-111), with 2.3 terminal OH, 2.3 bridging OH and 2.3 H₂O per nm²", "note": "0.8 per nm²; Al bonded to the surface's O at 1.89 Å, with 1 O–H bond of the slab opened; counted from the monomer, though its vapour can be largely dimers; its class is unchecked against measurements", "r²SCAN+rVV10": -1.65, "rev-vdW-DF2": -1.32, "RPBE-D3": -1.28, "HSE06-D3": -1.68, "ωB97M-V": -1.63}], "agreement": {"margin": 0.05, "all methods": {"on_each_member's_sign": {"agree": 5, "disagree": 0}, "on_each_pair's_order": {"agree": 9, "disagree": 1}}, "rev-vdW-DF2 against r²SCAN+rVV10": {"on_each_member's_sign": {"agree": 5, "disagree": 0}, "on_each_pair's_order": {"agree": 10, "disagree": 0}, "mean_difference": 0.326, "mean_absolute_difference_as_percent_of_the_mean_size": 21.1, "mean_absolute_difference_in_changes_between_members_as_percent_of_their_mean_size": 20.7}, "RPBE-D3 against r²SCAN+rVV10": {"on_each_member's_sign": {"agree": 5, "disagree": 0}, "on_each_pair's_order": {"agree": 9, "disagree": 1}, "mean_difference": 0.434, "mean_absolute_difference_as_percent_of_the_mean_size": 28.0, "mean_absolute_difference_in_changes_between_members_as_percent_of_their_mean_size": 29.9}, "HSE06-D3 against r²SCAN+rVV10": {"on_each_member's_sign": {"agree": 5, "disagree": 0}, "on_each_pair's_order": {"agree": 10, "disagree": 0}, "mean_difference": -0.086, "mean_absolute_difference_as_percent_of_the_mean_size": 5.6, "mean_absolute_difference_in_changes_between_members_as_percent_of_their_mean_size": 5.6}, "ωB97M-V against r²SCAN+rVV10": {"on_each_member's_sign": {"agree": 5, "disagree": 0}, "on_each_pair's_order": {"agree": 10, "disagree": 0}, "mean_difference": -0.02, "mean_absolute_difference_as_percent_of_the_mean_size": 2.1, "mean_absolute_difference_in_changes_between_members_as_percent_of_their_mean_size": 4.0}}}]}